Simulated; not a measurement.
{"material": "amorphous As₂₃Ge₁₄Te₅₁Se₁₂", "family": "chalcogenide glasses", "design": {"Ge": 14, "As": 23, "Sb": 0, "Si": 0, "Ga": 0, "chalcogens": {"Te": 81, "Se": 19}}, "nominal_atomic_percent": {"As": 23, "Ge": 14, "Te": 51.03, "Se": 11.97}, "method": "One small cell of this glass, which a learned potential quenched from the melt. r²SCAN-D3 in the DFT code relaxed the atoms without spin, in a cell whose volume the potential had set, and HSE06 was run on the result. A gap lies between a cell's highest filled and lowest empty levels at Γ. The gap without tail states leaves about four orbitals per hundred atoms out of each band. The formation energy is from the elements' crystals, with no correction. The quench is many orders of magnitude faster than any real melt's, and the glass has no hydrogen or pores, so a deposited film may be denser or lighter. This composition may crystallise or unmix when it is really melted. In tests r²SCAN-D3 lowered the potential's resting cells by 20 to 75 meV/atom, so the potential's structures are approximate.", "check_against_measurements": "None of these values has been checked against measurements.", "atoms_in_the_cell": {"As": 18, "Ge": 11, "Se": 10, "Te": 40}, "shows_crystalline_order": false, "formation_energy_ev_per_atom": 0.063, "r2scan_gap_ev": 0.609, "r2scan_gap_without_tail_states_ev": 1.001, "hse06_gap_ev": 0.904, "hse06_gap_without_tail_states_ev": 1.363, "relaxation": {"converged": true, "steps": 26, "energy_change_ev": -3.183, "largest_force_left_ev_per_angstrom": 0.033}, "structure_from_the_learned_potential": {"cubic_cell_side_angstrom": 13.807, "positions_angstrom": {"As": [[8.599, 0.363, 6.542], [9.134, 12.252, 5.057], [10.145, 13.639, 13.566], [8.031, 10.609, 6.568], [3.746, 11.616, 3.338], [13.154, 1.336, 3.084], [1.118, 3.063, 3.482], [2.491, 9.608, 7.899], [4.547, 7.985, 0.835], [10.792, 13.687, 7.993], [8.868, 7.222, 4.931], [12.996, 10.808, 8.914], [6.576, 7.208, 13.405], [10.55, 7.629, 3.149], [12.108, 8.337, 4.949], [3.529, 6.027, 2.02], [7.262, 12.562, 7.906], [1.272, 8.314, 9.669]], "Ge": [[6.547, 12.749, 0.966], [3.557, 5.991, 11.126], [3.168, 7.386, 4.108], [11.558, 4.377, 4.278], [7.148, 6.267, 9.87], [11.611, 3.653, 11.431], [13.372, 6.257, 4.43], [1.255, 12.589, 11.656], [5.959, 10.221, 5.318], [13.477, 4.973, 0.858], [5.505, 7.608, 8.457]], "Se": [[1.675, 6.283, 5.619], [12.81, 1.799, 12.353], [4.169, 11.702, 5.727], [1.304, 11.679, 8.104], [13.101, 8.443, 8.314], [12.811, 11.445, 0.424], [10.55, 7.616, 6.632], [7.574, 4.591, 8.221], [0.165, 6.906, 2.142], [3.568, 6.232, 8.732]], "Te": [[11.902, 1.965, 5.299], [7.659, 6.043, 1.677], [9.41, 7.581, 10.231], [6.8, 11.493, 12.485], [9.664, 10.024, 2.592], [0.88, 13.178, 4.077], [0.154, 10.143, 11.374], [13.414, 0.339, 10.331], [2.889, 2.589, 9.289], [1.638, 4.225, 11.266], [9.026, 4.625, 4.941], [4.735, 9.973, 9.265], [1.672, 3.264, 0.922], [11.486, 11.885, 6.18], [3.791, 12.77, 10.994], [4.316, 1.383, 12.239], [1.074, 2.779, 7.2], [13.344, 5.004, 7.887], [11.239, 3.501, 8.856], [6.669, 1.205, 4.72], [6.233, 10.613, 2.69], [8.58, 0.349, 1.82], [12.81, 5.96, 12.195], [12.161, 11.386, 2.933], [5.397, 7.659, 5.617], [1.079, 12.961, 0.434], [9.323, 12.135, 9.489], [9.498, 11.123, 13.004], [5.845, 4.979, 12.029], [2.939, 8.077, 12.59], [6.799, 2.293, 9.048], [9.205, 3.645, 12.48], [5.026, 1.926, 6.88], [10.118, 7.115, 12.818], [8.732, 1.065, 11.643], [4.444, 0.509, 1.068], [2.898, 1.321, 4.3], [11.329, 3.765, 1.722], [5.563, 4.616, 2.792], [2.055, 9.578, 3.218]]}}, "structure_relaxed_by_dft": {"cubic_cell_side_angstrom": 13.807, "positions_angstrom": {"As": [[8.578, 0.432, 6.352], [8.909, 12.181, 4.968], [10.005, 0.129, 13.304], [7.623, 10.795, 6.582], [2.913, 11.562, 3.401], [13.297, 1.266, 2.647], [1.284, 2.937, 3.158], [1.882, 9.992, 8.005], [4.339, 7.597, 0.692], [11.083, 13.014, 8.069], [9.066, 6.93, 5.194], [12.678, 11.696, 9.565], [6.381, 7.006, 13.315], [10.702, 7.472, 3.374], [12.317, 8.074, 5.17], [3.523, 5.73, 2.099], [7.036, 12.899, 7.777], [0.641, 8.747, 9.746]], "Ge": [[6.564, 12.574, 1.197], [3.613, 5.646, 10.914], [3.146, 7.359, 3.96], [11.814, 4.128, 4.224], [7.02, 6.798, 10.22], [11.551, 3.525, 11.542], [13.538, 6.053, 4.369], [1.583, 12.628, 11.841], [5.715, 10.449, 5.122], [13.706, 4.729, 0.624], [5.46, 8.016, 8.504]], "Se": [[1.855, 5.942, 5.465], [12.636, 1.586, 12.526], [3.826, 11.77, 5.641], [0.9, 12.215, 8.284], [12.366, 9.387, 8.793], [12.679, 12.034, 0.46], [10.802, 7.191, 6.839], [7.708, 5.731, 8.081], [0.031, 6.661, 2.029], [3.689, 6.341, 8.653]], "Te": [[12.02, 1.593, 4.935], [7.891, 6.139, 1.413], [9.55, 7.168, 10.86], [6.957, 11.409, 12.669], [9.912, 9.921, 2.802], [0.93, 13.031, 4.45], [0.497, 10.225, 11.912], [0.119, 0.655, 10.511], [3.213, 2.284, 8.949], [1.853, 3.703, 10.907], [9.279, 4.369, 4.751], [4.219, 10.342, 9.128], [1.932, 3.097, 0.515], [11.11, 11.279, 6.099], [4.099, 12.828, 11.163], [4.752, 1.398, 12.541], [1.057, 2.593, 7.062], [13.291, 4.611, 7.972], [11.189, 3.128, 8.983], [6.852, 1.32, 4.591], [6.156, 10.329, 2.553], [8.512, 0.435, 1.668], [12.981, 5.671, 12.111], [12.175, 11.57, 3.015], [5.268, 7.878, 5.443], [1.387, 12.881, 0.655], [8.961, 12.222, 9.494], [9.715, 11.3, 12.983], [5.931, 4.728, 11.839], [2.817, 7.618, 12.422], [7.425, 3.22, 8.442], [9.198, 3.591, 12.675], [5.38, 2.616, 6.732], [9.652, 7.976, 13.495], [8.766, 1.219, 11.216], [4.422, 0.324, 1.22], [2.915, 1.209, 4.277], [11.703, 3.36, 1.657], [5.682, 4.464, 2.613], [1.553, 9.344, 3.239]]}}, "run_times": ["a learned potential's quench at 0.5 K/ps in LAMMPS, 4 melts to a run, 4 runs (400 atoms): 4,357 to 7,853 s each on 4 vCPUs (AMD EPYC, Intel Xeon).", "a learned potential's quench of 6 small cells in LAMMPS (78 atoms): 169 s on 4 vCPUs (Intel Xeon).", "r²SCAN-D3 relaxation, 6 runs (78 to 80 atoms): 135 to 818 s each on 16 vCPUs (AMD EPYC, Intel Xeon).", "r²SCAN-D3 single point, 6 runs (78 to 80 atoms): 13 to 39 s each on 16 vCPUs (AMD EPYC, Intel Xeon).", "HSE06 single point, 6 runs (78 to 80 atoms): 33 to 87 s each on 16 vCPUs (AMD EPYC, Intel Xeon)."]}